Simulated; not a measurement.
{"formula": "La2LuSbO7", "space_group": "Imma", "property": "Bader charges", "method": {"name": "r²SCAN, with Bader's analysis of the density", "program": "our DFT code", "known_error": "In our tests on over 100 crystals, our DFT code's and VASP's mean charges of an element differed by 0.01 e in the median, and by about 0.3 e at most, in perchlorates, where our DFT code's match a calculation with all the electrons."}, "notes": ["Sites are numbered by element in the order of the structure's list, and are given only where an element's atoms differ by 0.05 e or more.", "A Bader charge is not an oxidation state: in a salt it's usually smaller, and in an alloy it also counts how the atoms share the space.", "Our own script averages the atoms' charges, and gives any maximum of the density on a bond between two like atoms of a non-metal or metalloid to those atoms.", "The values leave out spin–orbit coupling.", "The remaining notes are on the crystal's structure and ground state.", "The gap in r²SCAN is typically 20 to 30% too narrow, by our tests.", "With spin–orbit coupling a gap in r²SCAN is usually too narrow, so it needn't be nearer the real one than the gap without."], "values": {"mean_charges_e": {"La": 2.17, "Lu": 2.22, "Sb": 3.06, "O": -1.37}, "charges_of_unlike_sites_e": {"O1": -1.37, "O2": -1.35, "O3": -1.42, "O4": -1.37}, "mean_basin_volumes_Å3": {"La": 18.3, "Lu": 12.0, "Sb": 9.2, "O": 14.3}}, "structure": {"cell": {"a": 7.62, "b": 7.686, "c": 10.808}, "sites": [["La", "4a", 0, 0, 0], ["La", "4c", 0.25, 0.25, 0.25], ["Lu", "4d", 0.25, 0.25, 0.75], ["Sb", "4b", 0, 0, 0.5], ["O", "4e", 0, 0.25, 0.1291], ["O", "4e", 0, 0.25, 0.4392], ["O", "4e", 0, 0.25, 0.8522], ["O", "16j", 0.1904, 0.0295, 0.6234]], "relaxed_in": "r²SCAN", "starting_structure": "a guess, made by putting other elements into another crystal's structure, and relaxing or resizing it with learned potentials"}, "ground_state": {"method": "r²SCAN", "program": "our DFT code", "energy_above_hull_meV_per_atom": 0, "magnetic_order": "none"}, "run_times": {"this_property": ["Our DFT code, r²SCAN single point with Bader charges (22 atoms, 5×5×5 k-mesh): 77 s on 4 vCPUs (Intel Xeon)."]}}